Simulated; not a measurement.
{"subject": "Diffusion of B along the coincidence interface of Ru(0001) with Ta-terminated WC-type TaN(0001)", "series": ["Solutes and the host's own atoms diffusing along the coincidence interface of Ru(0001) with Ta-terminated WC-type TaN(0001), in which the moving element changes", "Diffusion of B along interfaces of Ru (hcp), in which the liner or cap changes"], "method": "Plane-wave PAW r²SCAN, at a cutoff of 510 eV, with no spin–orbit coupling, zero-point energy, tunnelling or entropy. The periodic cell has 187 sites and one defect, 10.8 Å from its images. Its size is fixed, as are the atoms at its second interface, 13.0 Å away through the Ru and 10.9 Å on the other side. The perfect crystal's cell has 96 sites, and meshes that are about as dense. A learned potential proposed the defect's forms and the hops between them, some of several atoms at once, from 4.5 Å into the Ru, where heights are negative, to 1.0 Å beyond the interface. The guest wasn't tried on the sites of the TaN or inside that, where it may lie lower. An optimiser of ours then relaxed on r²SCAN's forces the forms that might be lowest, and the forms and saddles of the lowest routes, aiming at 0.03 eV/Å, on 4 k-points and with a Gaussian smearing of 0.25 eV. Those runs had no spin. Hops in which atoms pass from site to site in a ring round the cell were left out. Each relaxed hop was traced from end to end, in steps that move no atom by more than about 1 Å, so a short one may have no points but its ends and its top. No frequencies were calculated. Each energy is a single point on 25 k-points, with a search for lower electronic states, extrapolated from a smearing of 0.15 eV. There the program solves a few k-points and interpolates to the rest, and the search's trials take a coarser mesh. The other methods are such single points on r²SCAN's deciding structures, on 25 k-points, scaled to their own volume of Ru: PBEsol (480 eV, lengths × 0.9954) and RPBE (480 eV, lengths × 1.0116). Lengths, charges and moments are r²SCAN's. A route is a chain of hops that carries B on without end, at least partly along the named direction, and its migration barrier is its highest point over that defect's lowest form. Each activation energy counts from the lowest state in its own cell, so where the interface binds the mover it can have a higher one than the crystal and still carry more. An activation energy adds the cost of forming that defect from the lowest state of B in the same cell, with the host's atoms taken from or given to the perfect crystal. B was made to travel only as an interstitial.", "known_errors": "In random cases without a gap, a second search, twice as hard and on another potential, changed the easiest direction's value by 0.03 eV on average (2% of the mean value), and by over 0.1 eV in 4 of 32, and the other direction's by 0.02 eV on average (1% of the mean value), and by over 0.1 eV in 3 of 32. In tests, mostly of metals' grain boundaries, a new search in a cell of about twice the area changed the easiest direction's value by 0.15 eV on average (8% of the mean value), and by over 0.1 eV in 7 of 12, and the other direction's by 0.13 eV on average (6% of the mean value), and by over 0.1 eV in 3 of 11. One ordered boundary or interface at 0 K isn't a real one, which is more disordered and has many routes.", "lab_check": "This sort missed its lab check, of activation energies along wires' interfaces. Differences between liners or caps were off by 0.39 eV, or 128% of their measured size. Real liners and caps are often amorphous, and ours are crystals.", "clean_interface": {"method": "r²SCAN", "surface_cells_of_wire_and_partner": [16, 13], "angle_between_their_shortest_lattice_vectors_deg": 13.9, "wire_strain_percent": 0, "partner_principal_strains_percent": [2.2, 2.2], "wire_thickness_A": 13.0, "partner_thickness_A": 10.9, "wire_atoms_in_a_full_layer": 16, "wire_atoms_added_at_the_interface": 0, "wires_outer_layers": [{"atoms": 16, "spacing_from_the_partners_first_layer_A": 2.29}], "pairs_across_the_interface": {"Ru-N": {"shortest_A": 3.73}, "Ru-Ta": {"shortest_A": 2.5, "within_3.79_A": {"pairs_per_nm2": 53.3, "mean_A": 3.03}}}, "work_of_separation_J_m2": 5.61, "work_of_parting_one_layer_within_the_wire_J_m2": 4.87, "found_by": "learned potentials' searches over translations and the number of the wire's atoms, with the lowest forms relaxed in r²SCAN. The orientation and termination were chosen, and the interface was kept sharp."}, "in_the_perfect_crystal": [{"defect": "B on a site", "searched": {"PET-MAD": {"starts": 5, "forms": 1}, "r²SCAN": {"forms": 1}}, "forms": [{"form": "A", "B": {"neighbours_A": {"Ru": [2.2, 2.2, 2.42, 2.43, 2.51, 2.52]}, "next_atom_beyond_those_A": 2.78, "Voronoi_volume_A3": 12.8, "from_the_nearest_Ru_site_A": 0.63, "Bader_charge_e": -0.16}, "over_the_lowest_form_eV": {"r²SCAN": 0.0}}], "lowest_form_over_the_lowest_state_of_B_here_eV": {"r²SCAN": 1.07, "PBEsol": 1.0, "RPBE": 1.1}}, {"defect": "B as an interstitial", "searched": {"PET-MAD": {"starts": 19, "forms": 2, "paths": 4}, "r²SCAN": {"forms": 1, "paths": 1}}, "forms": [{"form": "A", "B": {"neighbours_A": {"Ru": [2.01, 2.02, 2.02, 2.02, 2.02, 2.02]}, "next_atom_beyond_those_A": 3.33, "Voronoi_volume_A3": 8.2, "Bader_charge_e": -0.12}, "over_the_lowest_form_eV": {"r²SCAN": 0.0}}], "lowest_form_over_the_lowest_state_of_B_here_eV": {"r²SCAN": 0.0, "PBEsol": 0.0, "RPBE": 0.0}, "main_hops": [{"hop": 1, "between_forms": ["A", "A"], "atoms_that_move_A": [["B", 2.13]], "B_at_the_top": {"neighbours_A": {"Ru": [1.87, 1.87, 1.87]}, "next_atom_beyond_those_A": 2.62, "Voronoi_volume_A3": 9.5, "Bader_charge_e": 0.64}, "top_over_its_two_ends_eV": {"r²SCAN": [1.75, 1.75]}, "top_over_the_lowest_form_eV": {"r²SCAN": 1.75}}], "lowest_route_in_any_direction": {"hops_in_a_repeat": 2, "repeat_A": 4.26, "highest_hop": 1, "migration_barrier_eV": {"r²SCAN": 1.75, "PBEsol": 1.81, "RPBE": 1.67}}}], "at_the_interface": [{"defect": "B on a site", "searched": {"PET-MAD": {"starts": 28, "forms": 15}, "r²SCAN": {"forms": 1}}, "forms": [{"form": "A", "B": {"height_A": -1.58, "neighbours_A": {"Ru": [2.27, 2.3, 2.39, 2.4, 2.43, 2.61, 2.67, 2.8, 2.86], "Ta": [2.48]}, "next_atom_beyond_those_A": 3.45, "Voronoi_volume_A3": 11.9, "from_the_nearest_Ru_site_A": 0.42, "Bader_charge_e": -0.42}, "over_the_lowest_form_eV": {"r²SCAN": 0.0}}], "lowest_form_over_the_lowest_state_of_B_here_eV": {"r²SCAN": 0.97, "PBEsol": 0.92, "RPBE": 1.02}}, {"defect": "B as an interstitial", "searched": {"PET-MAD": {"starts": 111, "forms": 22, "paths": 184}, "r²SCAN": {"forms": 6, "paths": 6, "further_tops_looked_at": 10}}, "forms": [{"form": "A", "B": {"height_A": -0.11, "neighbours_A": {"Ru": [2.03, 2.03, 2.03], "Ta": [2.26, 2.26, 2.26]}, "next_atom_beyond_those_A": 3.22, "Voronoi_volume_A3": 10.4, "Bader_charge_e": -0.71}, "over_the_lowest_form_eV": {"r²SCAN": 0.0}}, {"form": "B", "B": {"height_A": -0.12, "neighbours_A": {"Ru": [1.98, 1.99, 2.16], "Ta": [2.2, 2.22, 2.41]}, "next_atom_beyond_those_A": 2.87, "Voronoi_volume_A3": 10.2, "Bader_charge_e": -0.67}, "over_the_lowest_form_eV": {"r²SCAN": 0.75}}, {"form": "C", "B": {"height_A": -0.05, "neighbours_A": {"Ru": [1.95, 2.01, 2.04], "Ta": [2.14, 2.22, 2.23]}, "next_atom_beyond_those_A": 3.14, "Voronoi_volume_A3": 9.3, "Bader_charge_e": -0.81}, "over_the_lowest_form_eV": {"r²SCAN": 0.81}}, {"form": "D", "B": {"height_A": -0.12, "neighbours_A": {"Ru": [1.96, 2.05, 2.09], "Ta": [2.18, 2.29, 2.32]}, "next_atom_beyond_those_A": 3.16, "Voronoi_volume_A3": 10.4, "Bader_charge_e": -0.7}, "over_the_lowest_form_eV": {"r²SCAN": 0.97}}, {"form": "E", "B": {"height_A": -0.14, "neighbours_A": {"Ru": [1.95, 2.01, 2.19], "Ta": [2.2, 2.21, 2.26]}, "next_atom_beyond_those_A": 2.83, "Voronoi_volume_A3": 9.9, "Bader_charge_e": -0.63}, "over_the_lowest_form_eV": {"r²SCAN": 1.05}}, {"form": "F", "B": {"height_A": -0.19, "neighbours_A": {"Ru": [1.9, 2.07, 2.08], "Ta": [2.1, 2.33, 2.35]}, "next_atom_beyond_those_A": 2.9, "Voronoi_volume_A3": 9.6, "Bader_charge_e": -0.6}, "over_the_lowest_form_eV": {"r²SCAN": 1.35}}], "lowest_form_over_the_lowest_state_of_B_here_eV": {"r²SCAN": 0.0, "PBEsol": 0.0, "RPBE": 0.0}, "main_hops": [{"hop": 1, "between_forms": ["C", "F"], "atoms_that_move_A": [["B", 1.38]], "B_at_the_top": {"height_A": -0.17, "neighbours_A": {"Ru": [1.92, 1.99, 2.35, 2.52], "Ta": [2.13, 2.23]}, "next_atom_beyond_those_A": 2.77, "Voronoi_volume_A3": 9.9, "Bader_charge_e": -0.6}, "top_over_its_two_ends_eV": {"r²SCAN": [0.75, 0.21]}, "top_over_the_lowest_form_eV": {"r²SCAN": 1.57}}, {"hop": 2, "between_forms": ["E", "D"], "atoms_that_move_A": [["B", 1.74]], "B_at_the_top": {"height_A": -0.2, "neighbours_A": {"Ru": [1.92, 2.01, 2.34], "Ta": [2.1, 2.2]}, "next_atom_beyond_those_A": 2.58, "Voronoi_volume_A3": 10.3, "Bader_charge_e": -0.62}, "top_over_its_two_ends_eV": {"r²SCAN": [0.8, 0.88]}, "top_over_the_lowest_form_eV": {"r²SCAN": 1.85}}, {"hop": 3, "between_forms": ["D", "C"], "atoms_that_move_A": [["B", 3.06]], "B_at_the_top": {"height_A": -0.2, "neighbours_A": {"Ru": [1.87, 2.09, 2.28], "Ta": [2.06, 2.29]}, "next_atom_beyond_those_A": 2.65, "Voronoi_volume_A3": 10.4, "Bader_charge_e": -0.53}, "top_over_its_two_ends_eV": {"r²SCAN": [1.64, 1.8]}, "top_over_the_lowest_form_eV": {"r²SCAN": 2.62}}, {"hop": 4, "between_forms": ["B", "F"], "atoms_that_move_A": [["B", 2.34]], "B_at_the_top": {"height_A": -0.18, "neighbours_A": {"Ru": [1.87, 2.14, 2.25], "Ta": [2.06, 2.28]}, "next_atom_beyond_those_A": 2.56, "Voronoi_volume_A3": 10.4, "Bader_charge_e": -0.56}, "top_over_its_two_ends_eV": {"r²SCAN": [2.0, 1.4]}, "top_over_the_lowest_form_eV": {"r²SCAN": 2.75}}], "lowest_route_along_[2-1-10]": {"hops_in_a_repeat": 7, "repeat_A": {"[2-1-10]": 10.82, "[01-10]": 0.0}, "highest_hop": 4, "migration_barrier_eV": {"r²SCAN": 2.75, "PBEsol": 2.76, "RPBE": 2.55}}, "lowest_route_along_[01-10]": {"hops_in_a_repeat": 7, "repeat_A": {"[2-1-10]": 5.41, "[01-10]": 9.37}, "highest_hop": 4, "migration_barrier_eV": {"r²SCAN": 2.75, "PBEsol": 2.76, "RPBE": 2.55}}}], "result": {"in the perfect crystal": {"carried_in_r²SCAN_by": "B as an interstitial", "activation_energy_eV": {"r²SCAN": 1.75, "PBEsol": 1.81, "RPBE": 1.67}}, "along [2-1-10]": {"carried_in_r²SCAN_by": "B as an interstitial", "activation_energy_eV": {"r²SCAN": 2.75, "PBEsol": 2.76, "RPBE": 2.55}}, "along [01-10]": {"carried_in_r²SCAN_by": "B as an interstitial", "activation_energy_eV": {"r²SCAN": 2.75, "PBEsol": 2.76, "RPBE": 2.55}}, "segregation_energy_eV_negative_if_bound": {"r²SCAN": -1.74, "PBEsol": -1.73, "RPBE": -1.59}, "easiest_top_over_the_lowest_state_in_the_perfect_crystal_eV": {"r²SCAN": 1.01, "PBEsol": 1.03, "RPBE": 0.96}, "easiest_direction_less_the_perfect_crystal_eV": {"r²SCAN": 1.0, "PBEsol": 0.95, "RPBE": 0.88}, "agreement": "The methods agree on the sign. In r²SCAN, PBEsol and RPBE the activation energy is higher along the interface. They span 0.12 eV, or 12% of the largest.", "with_the_segregation_energy_counted": {"about": "That difference plus the segregation energy is the change in the activation energy of the flux of B, while it's dilute and in equilibrium with the perfect crystal. A strongly bound one soon fills its sites, and then gains less.", "easiest_direction_less_the_perfect_crystal_eV": {"r²SCAN": -0.74, "PBEsol": -0.78, "RPBE": -0.71}, "agreement": "The methods agree on the sign. In r²SCAN, PBEsol and RPBE that flux has a lower activation energy along the interface. They span 0.07 eV, or 9% of the largest."}, "log10_rates": {"about": "The common logarithm of (kT/h) exp(−E/kT), per second, with that activation energy as E. The prefactor is assumed, and entropies and correlation are left out, so it may be off by a few powers of ten.", "at_100_C": {"easiest direction": {"r²SCAN": -24.3, "PBEsol": -24.4, "RPBE": -21.5, "spread": 2.9}, "perfect crystal": {"r²SCAN": -10.7, "PBEsol": -11.6, "RPBE": -9.7, "spread": 1.9}}, "at_400_C": {"easiest direction": {"r²SCAN": -7.4, "PBEsol": -7.5, "RPBE": -5.9, "spread": 1.6}, "perfect crystal": {"r²SCAN": 0.0, "PBEsol": -0.4, "RPBE": 0.6, "spread": 1.0}}}}, "structures": {"of": "B as an interstitial, at the interface, relaxed in r²SCAN", "cell_A": [[10.8172, 0.0, 0.0], [-5.4086, 9.368, 0.0], [-5.4086, 3.1227, 23.8692]], "interface_at_z_A": 11.93, "symbols": "Ru Ru Ru Ru Ru Ru Ru Ru Ru Ru Ru Ru Ru Ru Ru Ru N N N N N N N N N N N N N Ta Ta Ta Ta Ta Ta Ta Ta Ta Ta Ta Ta Ta Ru Ru Ru Ru Ru Ru Ru Ru Ru Ru Ru Ru Ru Ru Ru Ru Ru Ru Ru Ru Ru Ru Ru Ru Ru Ru Ru Ru Ru Ru Ru Ru Ru Ru Ru Ru Ru Ru Ru Ru Ru Ru Ru Ru Ru Ru Ru Ru Ru Ru Ru Ru Ru Ru Ru Ru Ru Ru Ru Ru Ru Ru Ru Ru Ru Ru Ru Ru Ru Ru Ru Ru Ru Ru Ru Ru Ru Ru Ru Ru Ta Ta Ta Ta Ta Ta Ta Ta Ta Ta Ta Ta Ta N N N N N N N N N N N N N Ta Ta Ta Ta Ta Ta Ta Ta Ta Ta Ta Ta Ta N N N N N N N N N N N N N Ta Ta Ta Ta Ta Ta Ta Ta Ta Ta Ta Ta Ta B", "lowest_form_A": [[-4.06, 8.63, 0.07], [-0.05, 1.54, 0.07], [-1.35, 3.87, 0.1], [-2.65, 6.15, 0.1], [-1.39, 8.6, 0.1], [2.66, 1.69, 0.11], [1.4, 4.0, 0.1], [-0.0, 6.24, 0.09], [1.24, 8.59, 0.1], [5.3, 1.58, 0.25], [4.12, 3.98, 0.25], [2.72, 6.27, 0.1], [4.09, 8.56, 0.07], [8.02, 1.46, 0.11], [6.79, 3.8, 0.25], [5.54, 6.21, 0.11], [-4.16, 4.31, 20.25], [-6.24, 6.51, 20.22], [3.75, 3.62, 20.25], [2.49, 8.67, 20.22], [1.67, 5.8, 20.26], [0.85, 2.87, 20.22], [0.4, 10.81, 20.25], [-0.45, 7.92, 20.26], [-1.23, 5.02, 20.26], [-7.48, 11.51, 20.22], [-2.53, 10.08, 20.22], [-3.35, 7.19, 20.22], [-5.41, 9.37, 20.2], [-2.44, 3.79, 21.71], [-4.62, 5.99, 21.71], [5.4, 3.12, 21.71], [-6.66, 8.22, 21.67], [3.34, 5.36, 21.71], [-2.89, 11.74, 21.71], [-8.73, 10.37, 21.71], [1.23, 7.56, 21.71], [0.52, 4.52, 21.71], [-5.78, 11.02, 21.67], [-0.91, 9.58, 21.71], [-1.76, 6.65, 21.71], [-3.8, 8.86, 21.67], [-5.41, 9.37, 2.23], [-1.38, 2.3, 2.25], [-2.7, 4.66, 2.27], [-4.04, 7.05, 2.26], [-2.73, 9.41, 2.25], [1.32, 2.35, 2.26], [-0.01, 4.68, 2.22], [-1.36, 7.03, 2.22], [-0.03, 9.36, 2.27], [4.02, 2.37, 2.32], [2.71, 4.7, 2.27], [1.36, 7.03, 2.22], [2.71, 9.34, 2.26], [6.75, 2.3, 2.32], [5.45, 4.7, 2.32], [4.1, 7.02, 2.25], [4.06, 8.58, 4.36], [8.11, 1.54, 4.38], [6.76, 3.89, 4.4], [5.42, 6.26, 4.38], [-4.06, 8.6, 4.36], [-0.01, 1.56, 4.36], [-1.36, 3.89, 4.36], [-2.7, 6.25, 4.36], [-1.37, 8.59, 4.36], [2.68, 1.57, 4.38], [1.34, 3.9, 4.36], [-0.0, 6.24, 4.33], [1.35, 8.58, 4.36], [5.39, 1.56, 4.4], [4.06, 3.91, 4.4], [2.71, 6.25, 4.36], [2.72, 9.35, 6.53], [6.76, 2.34, 6.54], [5.4, 4.69, 6.54], [4.07, 7.02, 6.53], [-5.41, 9.37, 6.52], [-1.37, 2.33, 6.53], [-2.72, 4.7, 6.49], [-4.06, 7.04, 6.53], [-2.71, 9.38, 6.53], [1.33, 2.33, 6.53], [-0.02, 4.67, 6.49], [-1.36, 7.04, 6.49], [0.01, 9.37, 6.49], [4.05, 2.34, 6.54], [2.69, 4.67, 6.49], [1.37, 7.02, 6.49], [4.08, 8.57, 8.65], [8.11, 1.53, 8.66], [6.75, 3.91, 8.65], [5.43, 6.26, 8.66], [-4.05, 8.62, 8.65], [-0.03, 1.55, 8.65], [-1.42, 3.89, 8.6], [-2.71, 6.27, 8.6], [-1.33, 8.65, 8.6], [2.68, 1.57, 8.66], [1.32, 3.88, 8.6], [-0.0, 6.24, 8.54], [1.37, 8.57, 8.6], [5.42, 1.56, 8.65], [4.05, 3.89, 8.65], [2.75, 6.19, 8.6], [2.72, 9.24, 10.84], [6.72, 2.36, 10.81], [5.4, 4.64, 10.81], [4.08, 6.95, 10.81], [-5.41, 9.37, 10.82], [-1.43, 2.36, 10.81], [-2.78, 4.76, 10.77], [-3.96, 7.1, 10.84], [-2.65, 9.43, 10.81], [1.24, 2.39, 10.85], [-0.07, 4.62, 10.61], [-1.37, 7.11, 10.61], [0.1, 9.39, 10.78], [4.09, 2.36, 10.81], [2.67, 4.58, 10.78], [1.43, 7.0, 10.61], [-2.45, 3.79, 13.08], [-4.64, 5.98, 13.08], [5.41, 3.12, 13.1], [-6.64, 8.22, 13.09], [3.34, 5.35, 13.08], [2.54, 2.36, 13.08], [2.09, 10.39, 13.08], [1.27, 7.6, 13.11], [0.53, 4.46, 13.11], [-5.79, 11.01, 13.09], [-0.9, 9.59, 13.08], [-1.82, 6.67, 13.11], [-3.8, 8.88, 13.09], [-4.16, 4.31, 14.54], [4.58, 6.51, 14.57], [3.75, 3.61, 14.54], [2.51, 8.68, 14.58], [1.68, 5.79, 14.54], [0.85, 2.85, 14.58], [0.4, 10.81, 14.54], [-0.45, 7.93, 14.54], [-1.24, 5.02, 14.54], [-2.06, 2.14, 14.57], [-2.52, 10.08, 14.57], [-3.37, 7.2, 14.58], [-5.41, 9.37, 14.59], [-2.49, 3.84, 15.96], [-4.58, 6.0, 15.96], [5.4, 3.12, 15.96], [-6.66, 8.17, 15.97], [3.33, 5.29, 15.96], [2.5, 2.4, 15.96], [2.07, 10.33, 15.96], [1.24, 7.45, 15.96], [0.42, 4.57, 15.96], [-5.82, 11.05, 15.97], [-0.84, 9.6, 15.96], [-1.67, 6.72, 15.96], [-3.75, 8.88, 15.97], [-4.16, 4.32, 17.4], [-6.24, 6.48, 17.4], [3.74, 3.61, 17.4], [2.48, 8.65, 17.4], [1.66, 5.77, 17.4], [0.84, 2.89, 17.4], [0.4, 10.81, 17.4], [-0.43, 7.92, 17.4], [-1.25, 5.04, 17.4], [-7.49, 11.53, 17.4], [-2.5, 10.09, 17.4], [-3.33, 7.19, 17.4], [-5.41, 9.37, 17.39], [-2.49, 3.84, 18.83], [-4.58, 6.0, 18.83], [5.4, 3.12, 18.84], [-6.66, 8.17, 18.82], [3.33, 5.29, 18.83], [-2.91, 11.78, 18.83], [-8.75, 10.33, 18.83], [1.24, 7.45, 18.84], [0.42, 4.57, 18.84], [-5.82, 11.05, 18.82], [-0.84, 9.6, 18.83], [-1.67, 6.72, 18.84], [-3.75, 8.88, 18.82], [-0.0, 6.24, 11.83]], "top_of_the_easiest_route_A": [[-4.06, 8.63, 0.07], [-0.05, 1.54, 0.07], [-1.35, 3.87, 0.1], [-2.65, 6.15, 0.1], [-1.39, 8.6, 0.1], [2.66, 1.69, 0.11], [1.4, 4.0, 0.1], [-0.0, 6.24, 0.09], [1.24, 8.59, 0.1], [5.3, 1.58, 0.25], [4.12, 3.98, 0.25], [2.72, 6.27, 0.1], [4.09, 8.56, 0.07], [8.02, 1.46, 0.11], [6.79, 3.8, 0.25], [5.54, 6.21, 0.11], [-4.16, 4.31, 20.25], [-6.24, 6.51, 20.22], [3.75, 3.62, 20.25], [2.49, 8.67, 20.22], [1.67, 5.8, 20.26], [0.85, 2.87, 20.22], [0.4, 10.81, 20.25], [-0.45, 7.92, 20.26], [-1.23, 5.02, 20.26], [-7.48, 11.51, 20.22], [-2.53, 10.08, 20.22], [-3.35, 7.19, 20.22], [-5.41, 9.37, 20.2], [-2.44, 3.79, 21.71], [-4.62, 5.99, 21.71], [5.4, 3.12, 21.71], [-6.66, 8.22, 21.67], [3.34, 5.36, 21.71], [-2.89, 11.74, 21.71], [-8.73, 10.37, 21.71], [1.23, 7.56, 21.71], [0.52, 4.52, 21.71], [-5.78, 11.02, 21.67], [-0.91, 9.58, 21.71], [-1.76, 6.65, 21.71], [-3.8, 8.86, 21.67], [-5.38, 9.32, 2.23], [-1.35, 2.26, 2.24], [-2.66, 4.62, 2.26], [-4.0, 7.0, 2.25], [-2.7, 9.36, 2.24], [1.35, 2.3, 2.25], [0.02, 4.64, 2.21], [-1.33, 6.99, 2.22], [0.0, 9.32, 2.26], [4.05, 2.33, 2.31], [2.74, 4.66, 2.27], [1.38, 6.98, 2.22], [2.74, 9.29, 2.25], [6.78, 2.25, 2.31], [5.48, 4.65, 2.32], [4.13, 6.97, 2.24], [4.12, 8.49, 4.35], [8.17, 1.45, 4.36], [6.82, 3.82, 4.39], [5.48, 6.18, 4.38], [-3.99, 8.51, 4.35], [0.05, 1.47, 4.34], [-1.29, 3.81, 4.34], [-2.64, 6.17, 4.35], [-1.3, 8.5, 4.36], [2.76, 1.48, 4.37], [1.41, 3.83, 4.35], [0.06, 6.16, 4.33], [1.4, 8.49, 4.35], [5.45, 1.47, 4.4], [4.12, 3.83, 4.4], [2.77, 6.17, 4.36], [2.78, 9.2, 6.51], [6.83, 2.23, 6.5], [5.5, 4.57, 6.54], [4.15, 6.9, 6.53], [-5.33, 9.2, 6.48], [-1.28, 2.2, 6.48], [-2.63, 4.58, 6.48], [-3.96, 6.91, 6.53], [-2.61, 9.24, 6.52], [1.46, 2.23, 6.46], [0.08, 4.55, 6.47], [-1.25, 6.91, 6.5], [0.09, 9.24, 6.53], [4.15, 2.22, 6.54], [2.79, 4.56, 6.52], [1.45, 6.88, 6.52], [4.17, 8.43, 8.64], [8.14, 1.34, 8.54], [6.87, 3.78, 8.64], [5.54, 6.11, 8.65], [-3.94, 8.44, 8.64], [0.22, 1.35, 8.45], [-1.28, 3.74, 8.54], [-2.57, 6.12, 8.6], [-1.22, 8.44, 8.65], [2.83, 1.39, 8.65], [1.46, 3.7, 8.6], [0.13, 6.03, 8.59], [1.48, 8.38, 8.64], [5.54, 1.4, 8.66], [4.18, 3.74, 8.68], [2.85, 6.06, 8.64], [2.79, 9.06, 10.88], [6.86, 2.21, 10.8], [5.56, 4.5, 10.84], [4.23, 6.8, 10.82], [-5.32, 9.16, 10.91], [-1.17, 1.86, 10.39], [-2.6, 4.61, 10.72], [-3.83, 6.91, 10.79], [-2.51, 9.21, 10.83], [1.44, 2.12, 10.75], [0.04, 4.35, 10.64], [-1.1, 6.84, 10.71], [0.16, 9.19, 10.81], [4.24, 2.13, 10.82], [2.78, 4.37, 10.79], [1.5, 6.65, 10.77], [-2.67, 4.05, 13.29], [-4.74, 6.12, 13.09], [5.28, 3.22, 13.11], [-6.73, 8.29, 13.1], [3.24, 5.45, 13.07], [2.43, 2.5, 13.08], [2.06, 10.48, 13.08], [1.17, 7.64, 13.08], [0.38, 4.77, 13.07], [-5.87, 11.16, 13.06], [-0.93, 9.7, 13.1], [-1.85, 6.82, 13.08], [-3.85, 8.96, 13.09], [-4.3, 4.41, 14.62], [4.5, 6.59, 14.58], [3.67, 3.71, 14.55], [2.43, 8.75, 14.57], [1.61, 5.89, 14.56], [0.78, 3.0, 14.53], [0.35, 10.9, 14.54], [-0.51, 8.02, 14.54], [-1.32, 5.15, 14.57], [-2.14, 2.26, 14.61], [-2.58, 10.18, 14.55], [-3.44, 7.29, 14.58], [-5.48, 9.46, 14.56], [-2.55, 3.91, 16.02], [-4.65, 6.08, 15.98], [5.34, 3.19, 15.98], [-6.72, 8.25, 15.96], [3.27, 5.37, 15.96], [2.44, 2.48, 15.96], [2.02, 10.4, 15.97], [1.19, 7.53, 15.96], [0.36, 4.65, 15.96], [-5.88, 11.13, 15.96], [-0.9, 9.68, 15.96], [-1.73, 6.8, 15.97], [-3.81, 8.96, 15.96], [-4.21, 4.37, 17.42], [-6.29, 6.54, 17.4], [3.7, 3.66, 17.4], [2.45, 8.7, 17.4], [1.62, 5.82, 17.4], [0.8, 2.94, 17.39], [0.37, 10.86, 17.4], [-0.46, 7.98, 17.4], [-1.28, 5.1, 17.41], [-7.53, 11.57, 17.41], [-2.54, 10.14, 17.39], [-3.37, 7.25, 17.4], [-5.45, 9.42, 17.39], [-2.51, 3.86, 18.85], [-4.6, 6.03, 18.84], [5.38, 3.15, 18.84], [-6.68, 8.2, 18.82], [3.3, 5.32, 18.84], [-2.93, 11.8, 18.83], [-8.77, 10.35, 18.83], [1.22, 7.48, 18.84], [0.4, 4.6, 18.84], [-5.84, 11.08, 18.82], [-0.86, 9.63, 18.83], [-1.69, 6.74, 18.84], [-3.77, 8.91, 18.82], [-2.01, 2.84, 11.75]]}, "run_times": ["search for forms and paths on the learned potential PET-MAD, 12 runs (96 to 188 atoms): 2 to 497 s each on 8 vCPUs (AMD EPYC, Intel Xeon).", "search for forms and paths on the learned potential PET-MAD (188 atoms): 3,149 s on 16 vCPUs (AMD EPYC).", "force constants on the learned potential PET-MAD, from which DFT's optimiser starts, 6 runs (187 to 188 atoms): 79 to 277 s each on 8 vCPUs (AMD EPYC).", "r²SCAN relaxations of forms, paths and saddles in the DFT code, 9 runs (187 to 188 atoms): 22 to 145 s each on one H100.", "r²SCAN single point, with a search for lower electronic states, in the DFT code, 11 runs (187 to 188 atoms): 91 to 108 s each on one H100.", "PBEsol stresses of the perfect crystal, for its lattice, in the DFT code (2 atoms): 13 s on 16 vCPUs (AMD EPYC).", "PBEsol single point, with a search for lower electronic states, in the DFT code, 3 runs (187 to 188 atoms): 50 to 54 s each on one H100.", "RPBE stresses of the perfect crystal, for its lattice, in the DFT code (2 atoms): 13 s on 16 vCPUs (AMD EPYC).", "RPBE single point, with a search for lower electronic states, in the DFT code, 3 runs (187 to 188 atoms): 48 to 49 s each on one H100.", "r²SCAN single point, with a search for lower electronic states, in the DFT code (187 atoms): 1,473 s on 16 vCPUs (AMD EPYC).", "PBEsol single point, with a search for lower electronic states, in the DFT code (187 atoms): 732 s on 16 vCPUs (AMD EPYC).", "RPBE single point, with a search for lower electronic states, in the DFT code (187 atoms): 867 s on 16 vCPUs (AMD EPYC).", "r²SCAN relaxations of forms, paths and saddles in the DFT code, 3 runs (96 to 97 atoms): 271 to 874 s each on 8 vCPUs (AMD EPYC, Intel Xeon).", "r²SCAN single point, with a search for lower electronic states, in the DFT code, 4 runs (96 to 97 atoms): 584 to 2,188 s each on 8 vCPUs (AMD EPYC, Intel Xeon).", "PBEsol single point, with a search for lower electronic states, in the DFT code, 4 runs (96 to 97 atoms): 355 to 631 s each on 8 vCPUs (AMD EPYC, AMD EPYC 9755).", "RPBE single point, with a search for lower electronic states, in the DFT code, 4 runs (96 to 97 atoms): 338 to 982 s each on 8 vCPUs (AMD EPYC, AMD EPYC 9755, Intel Xeon)."]}